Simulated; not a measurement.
{"formula": "Sr2Mg4Pt3", "space_group": "P-62m", "property": "Bader charges", "method": {"name": "r²SCAN, with Bader's analysis of the density", "program": "our DFT code", "known_error": "In our tests on over 100 crystals, our DFT code's and VASP's mean charges of an element differed by 0.01 e in the median, and by about 0.3 e at most, in perchlorates, where our DFT code's match a calculation with all the electrons."}, "notes": ["Sites are numbered by element in the order of the structure's list, and are given only where an element's atoms differ by 0.05 e or more.", "A Bader charge is not an oxidation state: in a salt it's usually smaller, and in an alloy it also counts how the atoms share the space.", "Our own script averages the atoms' charges, and gives any maximum of the density on a bond between two like atoms of a non-metal or metalloid to those atoms.", "Electrons between the atoms, as in an electride, count as an atom's unless the density has a maximum there.", "The values leave out spin–orbit coupling."], "values": {"mean_charges_e": {"Sr": 1.35, "Mg": 1.45, "Pt": -2.84}, "charges_of_unlike_sites_e": {"Sr1": 1.4, "Sr2": 1.28, "Sr3": 1.38, "Mg1": 1.25, "Mg2": 1.5, "Mg3": 1.49, "Mg4": 1.43, "Pt1": -2.91, "Pt2": -3.0, "Pt3": -2.72}, "mean_basin_volumes_Å3": {"Sr": 19.4, "Mg": 7.6, "Pt": 44.4}}, "structure": {"cell": {"a": 14.67, "c": 4.344}, "sites": [["Sr", "2c", "1/3", "2/3", 0], ["Sr", "3f", 0.4495, 0, 0], ["Sr", "3g", 0.8172, 0, 0.5], ["Mg", "1a", 0, 0, 0], ["Mg", "3g", 0.2786, 0, 0.5], ["Mg", "6j", 0.1777, 0.3726, 0], ["Mg", "6k", 0.1253, 0.6541, 0.5], ["Pt", "3f", 0.1791, 0, 0], ["Pt", "3f", 0.6501, 0, 0], ["Pt", "6k", 0.1691, 0.4829, 0.5]], "relaxed_in": "r²SCAN", "starting_structure": "a guess, made by putting other elements into another crystal's structure, and relaxing or resizing it with learned potentials"}, "ground_state": {"method": "r²SCAN", "program": "our DFT code", "energy_above_hull_meV_per_atom": 5, "magnetic_order": "none"}, "run_times": {"this_property": ["Our DFT code, r²SCAN single point with Bader charges (36 atoms, 192 k-points): 89 s on 16 vCPUs (Intel Xeon)."]}}